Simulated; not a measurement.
{"material": "Ibam Ba₂ZnSb₂(010) on R-3m Ca₂PI(0001)", "family": "junctions of semiconductors and insulators", "design": {"substrate": "Ca2PI", "film": "Ba2ZnSb2", "fit": 1}, "method": "One abrupt interface between two stoichiometric slabs in vacuum, at 0 K, with the film strained to the substrate. Indices are on the axes of each space group's standard setting. Each crystal was relaxed beforehand in r²SCAN+rVV10 in VASP. The learned potential PET-MAD ranked its faces and endings, and with D3 chose the arrangement, and but for magnetic metals and some other magnets set the film's thinning and inner displacements and each slab's far face, which DFT holds as they are. r²SCAN+rVV10 in our DFT code (PAW, 480 eV, dipole correction) relaxed up to 6 Å on each side of the interface, and the same atoms of each slab alone, for up to three pairs of endings. The values are those of the pair with the highest work of separation less the cost of its two cuts, which is the potential's less what the bare slabs gain in DFT. Band edges are those of the unstrained bulk crystals in HSE06, plus any spin–orbit shift from r²SCAN in VASP, lined up by the atoms' potentials in each slab's middle, and followed to the interface along any field there.", "check_against_measurements": {"summary": "The valence offsets were compared with published measurements on 103 pairs, whatever face was measured, and the conduction offsets on 40, many of them derived from measured gaps. They were 0.91 and 0.93 eV off (root mean square). Half of the valence offsets were within 0.38 eV, but 19 missed by over 1 eV, and the worst by 3.9 eV. Sorted afterwards, those with a face that is said to be made neutral by a partly filled plane, or with a warning of a field, did no better than predicting no change, and those with a gap of over 6 eV were about 1.2 eV off. The work and the dipole are unchecked. About a fifth of the library was added after this comparison: most of its magnets, ordered alloys and semimetals, every crystal of over 24 atoms, and those with Pr, Nd or a noble gas.", "properties": {"valence offset": {"bar": "missed, with a mean error in a change of 0.92 eV, against a bar of 0.35 and 1.76 for predicting no change", "least_change_taken_as_resolved": "0.95 eV"}, "conduction offset": {"bar": "missed, with a mean error in a change of 0.70 eV, against a bar of 0.35 and 1.42 for predicting no change", "least_change_taken_as_resolved": "0.95 eV"}}}, "known_limit": "Our DFT code often warns that a k-mesh, which is shifted off Γ, lacks the crystal's symmetry. For 107 bulk crystals with that warning, the HSE06 gaps were within 0.1 eV of VASP's. Its effect on the slabs is untested.", "warnings": ["Nothing tests how far the two crystals would react in time, or whether this interface could be grown. Other faces, endings or oxygen contents can give very different values."], "caution": "Some of these results are doubtful; see the notes after them.", "substrate": {"formula": "Ca2PI", "space_group": "R-3m", "lattice_lengths_A": [4.289, 4.289, 22.14], "face": "(0001)", "cells_in_the_ending": 2, "outer_planes_before_relaxing": "I, Ca₂ at 2.3 Å", "on_the_relaxed_bare_face": "each element's outermost atom lies at a depth of 0.0 Å for I, 2.1 Å for Ca and 3.4 Å for P", "hse06_gap_eV": 2.32, "r2scan_rvv10_gap_without_spin_orbit_coupling_eV": 1.91, "spin_orbit_coupling_included": true, "bare_ionisation_energy_eV": 5.37, "bare_electron_affinity_eV": 3.04}, "film": {"formula": "Ba2ZnSb2", "space_group": "Ibam", "lattice_lengths_A": [7.205, 14.174, 6.968], "face": "(010)", "cells_in_the_ending": 1, "outer_planes_before_relaxing": "Ba₂, Sb₂ at 0.4 Å, Zn₂ at 1.9 Å", "on_the_relaxed_bare_face": "each element's outermost atom lies at a depth of 0.0 Å for Ba, 0.3 Å for Sb and 1.8 Å for Zn", "note": "The lattice lengths are the unstrained crystal's, and the bare levels the strained film's.", "hse06_gap_eV": 0.62, "r2scan_rvv10_gap_without_spin_orbit_coupling_eV": 0.56, "spin_orbit_coupling_included": true, "bare_ionisation_energy_eV": 3.13, "bare_electron_affinity_eV": 2.51}, "fit": "3 cells of Ba₂ZnSb₂(010) on 10 of Ca₂PI(0001), with [100] along [1-100], in 159.3 Å² and 240 atoms; the film is strained by +3.1% and +2.6% in the plane and −1.2% along its normal", "values": {"valence_offset_eV": 2.04, "conduction_offset_eV": 0.33, "work_of_separation_J_per_m2": 0.27, "shortest_distance_across_A": 3.55, "interface_dipole_eV": -0.2, "alignment": "staggered (type II), with the lower conduction edge in Ca₂PI and the higher valence edge in Ba₂ZnSb₂"}, "standard_errors": {}, "definitions": {"valence_offset_eV": "The film's valence edge less the substrate's.", "conduction_offset_eV": "The film's conduction edge less the substrate's.", "work_of_separation_J_per_m2": "The energy to part the interface into two relaxed slabs, with the film still strained.", "shortest_distance_across_A": "The shortest distance between an atom of the substrate and one of the film.", "interface_dipole_eV": "How far joining raises the film's levels against the substrate's, from where a common vacuum level puts them."}, "search": ["the learned potential PET-MAD, with D3's dispersion, relaxed 32 placings, and has a work of separation of 0.27 J/m² for this one", "Ca₂PI(0001) is made neutral by a partly filled outer plane, and ends, before relaxing and in 2 cells of its face, in I, Ca₂ at 2.3 Å", "Ba₂ZnSb₂ ends, before relaxing and in one cell of its face, in Ba₂, Sb₂ at 0.4 Å, Zn₂ at 1.9 Å"], "other_endings": [], "bonding": "shortest distance across 3.55 Å (Ba–I, the film's atom first); contacts within 1.17 times their covalent radii and 0.7 Å of both atoms' shortest: Ba–I 4.4 per nm² at 3.55–4.07 Å", "structure": {"cell_A": [[-6.434, -3.714, 0.0], [10.723, -18.572, 0.0], [0.0, 0.0, 64.0]], "symbols": "I Ca Ca P P Ca Ca I I Ca Ca P P Ca Ca I I Ca Ca P P Ca Ca I I Ca Ca P P Ca Ca I I Ca Ca P P Ca Ca I I Ca Ca P P Ca Ca I I Ca Ca P P Ca Ca I I Ca Ca P P Ca Ca I I Ca Ca P P Ca Ca I I Ca Ca P P Ca Ca I I Ca Ca P P Ca Ca I I Ca Ca P P Ca Ca I I Ca Ca P P Ca Ca I I Ca Ca P P Ca Ca I I Ca Ca P P Ca Ca I Ba Ba Sb Sb Zn Zn Sb Sb Ba Ba Ba Ba Sb Sb Zn Zn Sb Sb Ba Ba Ba Ba Sb Sb Zn Zn Sb Sb Ba Ba Ba Ba Sb Sb Zn Zn Sb Sb Ba Ba Ba Ba Sb Sb Zn Zn Sb Sb Ba Ba Ba Ba Sb Sb Zn Zn Sb Sb Ba Ba Ba Ba Sb Sb Zn Zn Sb Sb Ba Ba Ba Ba Sb Sb Zn Zn Sb Sb Ba Ba Ba Ba Sb Sb Zn Zn Sb Sb Ba Ba Ba Ba Sb Sb Zn Zn Sb Sb Ba Ba Ba Ba Sb Sb Zn Zn Sb Sb Ba Ba Ba Ba Sb Sb Zn Zn Sb Sb Ba Ba", "substrate_atoms": 120, "positions_from_the_learned_potential_A": [[6.31, -13.69, 7.27], [4.39, -14.8, 9.49], [8.44, -14.94, 9.31], [6.43, -16.1, 10.93], [2.14, -16.1, 10.7], [4.23, -17.37, 12.17], [6.48, -13.6, 12.25], [8.58, -14.86, 14.49], [4.29, -14.86, 14.49], [6.43, -16.1, 16.77], [2.14, -16.1, 16.77], [6.43, -13.62, 18.18], [4.29, -17.33, 18.18], [4.29, -14.86, 19.58], [8.58, -14.86, 19.58], [2.14, -16.1, 21.87], [6.43, -16.1, 21.87], [6.38, -13.63, 24.06], [4.34, -17.31, 24.09], [2.15, -18.57, 25.38], [4.28, -14.87, 25.61], [4.37, -12.36, 27.0], [2.07, -16.18, 26.8], [6.58, -13.64, 29.05], [4.16, -9.98, 7.27], [2.25, -11.09, 9.49], [6.29, -11.23, 9.31], [4.28, -12.39, 10.93], [0.0, -12.38, 10.7], [2.09, -13.65, 12.17], [4.34, -9.88, 12.25], [6.43, -11.14, 14.49], [2.14, -11.14, 14.49], [4.29, -12.38, 16.77], [0.0, -12.38, 16.77], [4.29, -9.91, 18.18], [2.14, -13.62, 18.18], [2.14, -11.14, 19.58], [6.43, -11.14, 19.58], [-0.0, -12.38, 21.87], [4.29, -12.38, 21.87], [4.26, -9.94, 24.08], [2.17, -13.6, 24.13], [6.43, -11.15, 25.47], [2.14, -11.16, 25.62], [2.25, -8.61, 26.93], [-0.08, -12.42, 26.87], [4.39, -9.9, 29.01], [2.02, -6.26, 7.27], [0.1, -7.37, 9.49], [4.15, -7.51, 9.31], [2.14, -8.67, 10.93], [-2.14, -8.67, 10.7], [-0.06, -9.94, 12.17], [2.19, -6.17, 12.25], [4.29, -7.43, 14.49], [-0.0, -7.43, 14.49], [2.14, -8.67, 16.77], [-2.14, -8.67, 16.77], [2.14, -6.19, 18.18], [-0.0, -9.91, 18.18], [-0.0, -7.43, 19.58], [4.29, -7.43, 19.58], [-2.14, -8.67, 21.87], [2.14, -8.67, 21.87], [2.12, -6.21, 24.05], [0.05, -9.89, 24.12], [-2.13, -11.14, 25.43], [0.0, -7.42, 25.59], [0.1, -4.88, 26.92], [-2.22, -8.7, 26.79], [2.22, -6.1, 28.98], [-0.13, -2.55, 7.27], [-2.04, -3.66, 9.49], [2.01, -3.8, 9.31], [-0.01, -4.96, 10.93], [-4.29, -4.95, 10.7], [-2.2, -6.23, 12.17], [0.05, -2.45, 12.25], [2.14, -3.71, 14.49], [-2.14, -3.71, 14.49], [0.0, -4.95, 16.77], [-4.29, -4.95, 16.77], [-0.0, -2.48, 18.18], [-2.14, -6.19, 18.18], [-2.14, -3.71, 19.58], [2.14, -3.71, 19.58], [-4.29, -4.95, 21.87], [-0.0, -4.95, 21.87], [-0.05, -2.48, 24.08], [-2.11, -6.15, 24.11], [-4.28, -7.41, 25.42], [-2.17, -3.71, 25.63], [8.63, -19.75, 27.01], [-4.36, -5.02, 26.89], [0.05, -2.36, 29.06], [8.45, -17.41, 7.27], [6.54, -18.52, 9.49], [-0.14, -0.08, 9.31], [-2.15, -1.25, 10.93], [4.29, -19.81, 10.7], [-4.34, -2.51, 12.17], [8.63, -17.31, 12.25], [10.72, -18.57, 14.49], [6.43, -18.57, 14.49], [8.58, -19.81, 16.77], [4.29, -19.81, 16.77], [8.58, -17.33, 18.18], [6.43, -21.05, 18.18], [6.43, -18.57, 19.58], [10.72, -18.57, 19.58], [4.29, -19.81, 21.87], [8.58, -19.81, 21.87], [8.55, -17.38, 24.06], [-4.26, -2.47, 24.14], [-0.0, -0.01, 25.48], [6.42, -18.58, 25.61], [6.54, -16.04, 26.89], [4.19, -19.84, 26.8], [8.68, -17.23, 29.06], [4.09, -13.64, 56.73], [3.15, -18.3, 56.73], [6.43, -16.41, 56.41], [0.81, -15.52, 56.42], [6.83, -14.11, 54.86], [8.62, -17.2, 54.87], [2.59, -18.62, 53.37], [4.64, -13.31, 53.37], [5.01, -21.35, 52.98], [5.8, -16.78, 52.98], [2.59, -18.64, 49.81], [4.64, -13.31, 49.81], [1.44, -15.15, 49.46], [5.8, -16.8, 49.46], [5.4, -19.07, 47.9], [3.62, -15.97, 47.92], [4.0, -13.7, 46.36], [3.22, -18.25, 46.36], [6.43, -16.41, 46.01], [4.37, -21.73, 46.01], [4.02, -13.69, 42.8], [3.21, -18.26, 42.81], [6.44, -16.39, 42.46], [0.79, -15.56, 42.46], [6.83, -14.12, 40.9], [8.62, -17.21, 40.92], [2.58, -18.65, 39.36], [4.65, -13.29, 39.36], [5.0, -21.36, 39.01], [5.8, -16.78, 39.01], [2.58, -18.64, 35.79], [4.68, -13.31, 35.81], [1.43, -15.16, 35.48], [5.82, -16.75, 35.44], [5.42, -19.05, 33.91], [3.62, -15.95, 33.94], [7.58, -19.88, 32.35], [3.26, -18.21, 32.4], [6.37, -16.41, 31.97], [4.45, -21.7, 31.95], [7.66, -19.83, 56.73], [-4.0, -5.92, 56.73], [-0.72, -4.03, 56.41], [4.38, -21.71, 56.42], [-0.31, -1.73, 54.86], [1.47, -4.82, 54.87], [-4.56, -6.24, 53.37], [8.22, -19.5, 53.37], [-2.14, -8.97, 52.98], [-1.35, -4.4, 52.98], [-4.56, -6.26, 49.81], [8.22, -19.5, 49.81], [5.01, -21.34, 49.46], [-1.35, -4.41, 49.46], [-1.75, -6.69, 47.9], [-3.53, -3.59, 47.92], [7.58, -19.89, 46.36], [-3.92, -5.86, 46.36], [-0.72, -4.02, 46.01], [-2.78, -9.35, 46.01], [7.59, -19.88, 42.8], [-3.93, -5.88, 42.81], [-0.71, -4.01, 42.46], [4.37, -21.75, 42.46], [-0.32, -1.74, 40.9], [1.47, -4.83, 40.92], [-4.57, -6.27, 39.36], [8.23, -19.48, 39.36], [-2.15, -8.98, 39.01], [-1.35, -4.4, 39.01], [-4.57, -6.22, 35.8], [8.23, -19.49, 35.79], [5.0, -21.36, 35.43], [-1.34, -4.36, 35.48], [-1.73, -6.67, 34.0], [-3.52, -3.57, 33.91], [0.44, -7.5, 32.5], [-3.84, -5.87, 32.37], [-0.75, -4.12, 32.05], [-2.65, -9.3, 32.11], [0.51, -7.45, 56.73], [-0.42, -12.11, 56.73], [2.85, -10.22, 56.41], [-2.76, -9.33, 56.42], [3.26, -7.92, 54.86], [5.05, -11.01, 54.87], [-0.99, -12.43, 53.37], [1.07, -7.12, 53.37], [1.43, -15.16, 52.98], [2.22, -10.59, 52.98], [-0.99, -12.45, 49.81], [1.07, -7.12, 49.81], [-2.14, -8.96, 49.46], [2.22, -10.6, 49.46], [1.83, -12.88, 47.9], [0.04, -9.78, 47.92], [0.43, -7.51, 46.36], [-0.35, -12.05, 46.36], [2.85, -10.22, 46.01], [0.8, -15.54, 46.01], [0.44, -7.49, 42.8], [-0.36, -12.07, 42.81], [2.87, -10.2, 42.46], [-2.78, -9.37, 42.46], [3.26, -7.93, 40.9], [5.05, -11.02, 40.92], [-1.0, -12.46, 39.36], [1.08, -7.1, 39.36], [1.42, -15.17, 39.01], [2.23, -10.59, 39.01], [-1.02, -12.47, 35.83], [1.1, -7.08, 35.86], [-2.15, -8.96, 35.53], [2.24, -10.57, 35.53], [1.84, -12.86, 34.0], [0.05, -9.76, 34.06], [3.96, -13.64, 32.4], [-0.32, -12.01, 32.44], [2.74, -10.24, 32.1], [0.86, -15.42, 32.02]], "relaxed_positions_A": [[6.31, -13.69, 7.27], [4.39, -14.8, 9.49], [8.44, -14.94, 9.31], [6.43, -16.1, 10.93], [2.14, -16.1, 10.7], [4.23, -17.37, 12.17], [6.48, -13.6, 12.25], [8.58, -14.86, 14.49], [4.29, -14.86, 14.49], [6.43, -16.1, 16.77], [2.14, -16.1, 16.77], [6.43, -13.62, 18.18], [4.29, -17.33, 18.18], [4.29, -14.86, 19.58], [8.58, -14.86, 19.58], [2.14, -16.1, 21.87], [6.43, -16.1, 21.87], [6.4, -13.63, 24.11], [4.32, -17.32, 24.14], [2.15, -18.57, 25.42], [4.29, -14.87, 25.6], [4.37, -12.37, 27.02], [2.08, -16.16, 26.87], [6.58, -13.63, 29.06], [4.16, -9.98, 7.27], [2.25, -11.09, 9.49], [6.29, -11.23, 9.31], [4.28, -12.39, 10.93], [0.0, -12.38, 10.7], [2.09, -13.65, 12.17], [4.34, -9.88, 12.25], [6.43, -11.14, 14.49], [2.14, -11.14, 14.49], [4.29, -12.38, 16.77], [0.0, -12.38, 16.77], [4.29, -9.91, 18.18], [2.14, -13.62, 18.18], [2.14, -11.14, 19.58], [6.43, -11.14, 19.58], [0.0, -12.38, 21.87], [4.29, -12.38, 21.87], [4.27, -9.93, 24.13], [2.17, -13.61, 24.17], [6.44, -11.15, 25.48], [2.14, -11.15, 25.61], [2.24, -8.61, 26.99], [-0.08, -12.42, 26.9], [4.35, -9.92, 29.01], [2.02, -6.26, 7.27], [0.1, -7.37, 9.49], [4.15, -7.51, 9.31], [2.14, -8.67, 10.93], [-2.14, -8.67, 10.7], [-0.06, -9.94, 12.17], [2.19, -6.17, 12.25], [4.29, -7.43, 14.49], [0.0, -7.43, 14.49], [2.14, -8.67, 16.77], [-2.14, -8.67, 16.77], [2.14, -6.19, 18.18], [0.0, -9.91, 18.18], [0.0, -7.43, 19.58], [4.29, -7.43, 19.58], [-2.14, -8.67, 21.87], [2.14, -8.67, 21.87], [2.12, -6.2, 24.1], [0.04, -9.89, 24.16], [-2.13, -11.14, 25.45], [0.0, -7.42, 25.6], [0.09, -4.88, 26.98], [-2.21, -8.69, 26.85], [2.25, -6.08, 28.99], [-0.13, -2.55, 7.27], [-2.04, -3.66, 9.49], [2.01, -3.8, 9.31], [-0.01, -4.96, 10.93], [-4.29, -4.95, 10.7], [-2.2, -6.23, 12.17], [0.05, -2.45, 12.25], [2.14, -3.71, 14.49], [-2.14, -3.71, 14.49], [0.0, -4.95, 16.77], [-4.29, -4.95, 16.77], [0.0, -2.48, 18.18], [-2.14, -6.19, 18.18], [-2.14, -3.71, 19.58], [2.14, -3.71, 19.58], [-4.29, -4.95, 21.87], [0.0, -4.95, 21.87], [-0.04, -2.48, 24.12], [-2.11, -6.16, 24.15], [-4.28, -7.41, 25.44], [-2.16, -3.71, 25.61], [8.63, -19.76, 27.03], [-4.36, -5.0, 26.9], [0.03, -2.38, 29.05], [8.45, -17.41, 7.27], [6.54, -18.52, 9.49], [-0.14, -0.08, 9.31], [-2.15, -1.25, 10.93], [4.29, -19.81, 10.7], [-4.34, -2.51, 12.17], [8.63, -17.31, 12.25], [10.72, -18.57, 14.49], [6.43, -18.57, 14.49], [8.58, -19.81, 16.77], [4.29, -19.81, 16.77], [8.58, -17.33, 18.18], [6.43, -21.05, 18.18], [6.43, -18.57, 19.58], [10.72, -18.57, 19.58], [4.29, -19.81, 21.87], [8.58, -19.81, 21.87], [8.56, -17.37, 24.11], [-4.27, -2.47, 24.17], [0.0, 0.01, 25.49], [6.42, -18.58, 25.61], [6.54, -16.05, 26.96], [4.2, -19.83, 26.89], [8.66, -17.25, 29.07], [4.09, -13.63, 56.75], [3.16, -18.29, 56.75], [6.44, -16.4, 56.43], [0.82, -15.51, 56.43], [6.84, -14.1, 54.87], [8.63, -17.19, 54.88], [2.6, -18.61, 53.38], [4.65, -13.3, 53.38], [5.01, -21.34, 52.99], [5.8, -16.77, 52.99], [2.59, -18.63, 49.82], [4.65, -13.3, 49.82], [1.44, -15.14, 49.48], [5.8, -16.78, 49.48], [5.41, -19.06, 47.92], [3.62, -15.96, 47.94], [4.01, -13.69, 46.37], [3.23, -18.23, 46.37], [6.44, -16.39, 46.03], [4.38, -21.72, 46.03], [4.02, -13.67, 42.82], [3.22, -18.25, 42.82], [6.45, -16.38, 42.47], [0.8, -15.55, 42.48], [6.84, -14.11, 40.91], [8.63, -17.2, 40.94], [2.58, -18.64, 39.37], [4.66, -13.28, 39.37], [5.01, -21.35, 39.03], [5.81, -16.77, 39.02], [2.63, -18.6, 35.78], [4.64, -13.32, 35.81], [1.42, -15.18, 35.48], [5.84, -16.75, 35.43], [5.4, -19.06, 33.86], [3.62, -15.96, 33.89], [7.56, -19.9, 32.3], [3.26, -18.21, 32.3], [6.38, -16.4, 32.02], [4.45, -21.71, 32.02], [7.67, -19.82, 56.75], [-3.99, -5.9, 56.75], [-0.71, -4.02, 56.43], [4.39, -21.7, 56.43], [-0.31, -1.72, 54.87], [1.48, -4.81, 54.88], [-4.55, -6.23, 53.38], [8.23, -19.49, 53.38], [-2.13, -8.96, 52.99], [-1.34, -4.39, 52.99], [-4.55, -6.25, 49.82], [8.23, -19.49, 49.82], [5.02, -21.33, 49.48], [-1.34, -4.4, 49.48], [-1.74, -6.68, 47.92], [-3.52, -3.58, 47.94], [7.59, -19.88, 46.37], [-3.92, -5.85, 46.37], [-0.71, -4.01, 46.03], [-2.77, -9.34, 46.03], [7.6, -19.86, 42.82], [-3.93, -5.87, 42.82], [-0.7, -4.0, 42.47], [4.38, -21.74, 42.48], [-0.31, -1.73, 40.91], [1.48, -4.82, 40.94], [-4.57, -6.26, 39.37], [8.24, -19.47, 39.37], [-2.14, -8.97, 39.03], [-1.34, -4.39, 39.02], [-4.55, -6.21, 35.81], [8.2, -19.5, 35.78], [4.98, -21.36, 35.43], [-1.33, -4.35, 35.49], [-1.74, -6.68, 33.98], [-3.52, -3.58, 33.9], [0.43, -7.51, 32.43], [-3.86, -5.89, 32.36], [-0.76, -4.11, 32.1], [-2.65, -9.29, 32.15], [0.52, -7.44, 56.75], [-0.42, -12.1, 56.75], [2.86, -10.21, 56.43], [-2.76, -9.32, 56.43], [3.27, -7.91, 54.87], [5.06, -11.0, 54.88], [-0.98, -12.42, 53.38], [1.08, -7.11, 53.38], [1.44, -15.15, 52.99], [2.23, -10.58, 52.99], [-0.98, -12.44, 49.82], [1.08, -7.11, 49.82], [-2.13, -8.95, 49.48], [2.23, -10.59, 49.48], [1.84, -12.87, 47.92], [0.05, -9.77, 47.94], [0.44, -7.5, 46.37], [-0.34, -12.04, 46.37], [2.86, -10.2, 46.03], [0.81, -15.53, 46.03], [0.45, -7.48, 42.82], [-0.35, -12.06, 42.82], [2.87, -10.19, 42.47], [-2.77, -9.36, 42.48], [3.27, -7.92, 40.91], [5.05, -11.01, 40.94], [-0.99, -12.45, 39.37], [1.09, -7.09, 39.37], [1.43, -15.16, 39.03], [2.24, -10.58, 39.02], [-0.97, -12.43, 35.84], [1.08, -7.1, 35.85], [-2.16, -8.97, 35.54], [2.25, -10.57, 35.54], [1.83, -12.86, 33.97], [0.05, -9.76, 34.02], [3.96, -13.64, 32.35], [-0.33, -12.02, 32.41], [2.74, -10.24, 32.15], [0.85, -15.43, 32.08]], "largest_force_eV_per_A": 0.04}, "notes_on_the_results": {"warnings": ["Ca₂PI's bare levels, and so the dipole, are those of its partly filled plane, and may be far from a real surface's. So may the line-up, where the crystals hardly bond."]}, "run_times": ["structure search with the learned potential PET-MAD and D3 (240 atoms): 263 s on 16 vCPUs (AMD EPYC).", "r²SCAN+rVV10 potentials and edges of a bulk crystal in our DFT code, 2 runs (4 to 10 atoms): 6 to 10 s each on 16 vCPUs (AMD EPYC).", "HSE06 band edges of a bulk crystal in our DFT code, 2 runs (4 to 10 atoms): 7 to 20 s each on 16 vCPUs (AMD EPYC).", "r²SCAN+rVV10 relaxation of a slab in our DFT code (240 atoms): 1,786 s on 60 vCPUs (Intel Xeon).", "r²SCAN+rVV10 single point of a slab in our DFT code (240 atoms): 854 s on 60 vCPUs (Intel Xeon).", "r²SCAN+rVV10 relaxation of a slab in our DFT code, 2 runs (120 atoms): 114 to 116 s each on 16 vCPUs (AMD EPYC).", "r²SCAN+rVV10 single point of a slab in our DFT code, 2 runs (120 atoms): 105 to 107 s each on 16 vCPUs (AMD EPYC).", "r²SCAN+rVV10 relaxation of a slab in our DFT code, with no result as it stopped with an error, 2 runs: 396 to 532 s each on 16 vCPUs (AMD EPYC)."]}